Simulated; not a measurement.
{"material": "amorphous La₅₁Si₄₁Ti₈ oxynitride with 27% N", "family": "silicate, aluminate and oxynitride glasses", "design": {"Al": 0, "Mg": 0, "Sr": 0, "La": 51, "Y": 0, "Sc": 0, "Ta": 0, "Ti": 8, "nitrogen": 27}, "nominal_atomic_percent": {"La": 20.1, "Si": 16.16, "Ti": 3.15, "O": 44.23, "N": 16.36}, "method": "One small cell of this glass, which a learned potential quenched from the melt. r²SCAN in the DFT code relaxed the atoms without spin, in a cell whose volume the potential had set, and HSE06 was run on the result. A gap lies between a cell's highest filled and lowest empty levels at Γ, so tail and defect states count. The formation energy is from the elements' crystals and O₂ and N₂ molecules, with no correction. The quench is many orders of magnitude faster than any real melt's, and the glass has no hydrogen or pores, so a deposited film may be denser or lighter. This composition may crystallise, unmix or lose nitrogen when it is really melted.", "check_against_measurements": "None of these values has been checked against measurements.", "atoms_in_the_cell": {"La": 16, "N": 14, "O": 35, "Si": 13, "Ti": 3}, "shows_crystalline_order": false, "formation_energy_ev_per_atom": -2.802, "r2scan_gap_ev": 2.897, "hse06_gap_ev": 3.913, "relaxation": {"converged": true, "steps": 11, "energy_change_ev": -0.199, "largest_force_left_ev_per_angstrom": 0.038}, "structure_from_the_learned_potential": {"cubic_cell_side_angstrom": 10.594, "positions_angstrom": {"La": [[7.227, 1.391, 7.764], [0.569, 2.815, 3.918], [0.575, 6.577, 5.528], [9.411, 9.291, 10.009], [7.234, 3.669, 2.269], [10.256, 2.885, 10.434], [6.838, 7.735, 2.812], [5.734, 4.964, 9.659], [4.248, 1.686, 1.837], [3.579, 9.158, 6.983], [1.729, 9.239, 2.053], [10.222, 5.799, 2.017], [7.044, 7.776, 6.918], [3.295, 5.025, 2.29], [1.34, 6.445, 9.429], [3.366, 2.795, 7.463]], "N": [[5.254, 3.401, 4.169], [4.483, 8.814, 2.307], [2.646, 9.603, 4.673], [9.697, 2.094, 7.615], [0.297, 0.223, 3.554], [5.387, 0.566, 3.814], [10.537, 9.289, 5.504], [7.227, 1.272, 2.039], [6.749, 5.383, 5.711], [8.051, 9.742, 3.878], [9.915, 4.896, 8.708], [0.65, 10.195, 8.024], [9.541, 4.542, 5.398], [1.459, 1.263, 6.008]], "O": [[2.889, 7.072, 0.983], [0.148, 0.593, 0.119], [5.3, 8.635, 5.342], [8.053, 0.896, 10.008], [1.531, 1.902, 8.769], [10.46, 7.659, 7.724], [4.083, 4.996, 6.035], [9.629, 6.89, 10.5], [5.039, 1.532, 6.323], [5.576, 0.427, 0.041], [10.191, 8.242, 2.93], [2.465, 6.993, 7.011], [7.311, 1.692, 4.83], [3.534, 0.151, 8.814], [1.077, 4.815, 0.495], [3.441, 5.081, 8.59], [8.75, 7.094, 5.326], [1.319, 4.171, 6.72], [9.703, 3.43, 2.166], [1.33, 5.548, 3.565], [8.12, 4.701, 0.149], [5.112, 3.74, 1.05], [4.381, 8.659, 10.105], [5.551, 6.729, 0.92], [7.544, 6.465, 8.881], [5.009, 6.006, 3.685], [2.722, 0.324, 0.778], [7.492, 9.342, 0.875], [1.229, 8.859, 10.315], [5.846, 9.831, 8.216], [4.909, 7.054, 7.662], [8.084, 5.663, 3.297], [2.449, 2.885, 2.654], [5.733, 3.009, 8.529], [8.651, 9.543, 7.625]], "Si": [[10.19, 9.162, 7.163], [7.17, 0.533, 3.576], [1.196, 10.484, 5.006], [4.349, 7.824, 0.926], [3.751, 6.014, 7.279], [0.583, 1.244, 7.504], [9.734, 9.526, 3.921], [8.243, 5.554, 4.994], [4.881, 10.077, 9.494], [5.355, 4.959, 4.896], [8.791, 5.747, 9.624], [5.616, 1.926, 4.871], [7.156, 0.333, 0.653]], "Ti": [[10.16, 3.91, 7.117], [4.413, 9.502, 4.021], [1.681, 0.072, 9.819]]}}, "structure_relaxed_by_dft": {"cubic_cell_side_angstrom": 10.594, "positions_angstrom": {"La": [[7.255, 1.395, 7.746], [0.61, 2.861, 4.0], [0.549, 6.613, 5.503], [9.387, 9.271, 9.971], [7.256, 3.658, 2.272], [10.27, 2.903, 10.471], [6.825, 7.717, 2.828], [5.719, 4.966, 9.671], [4.247, 1.686, 1.845], [3.582, 9.131, 6.965], [1.723, 9.284, 2.044], [10.231, 5.786, 2.073], [7.04, 7.748, 6.941], [3.351, 5.049, 2.357], [1.304, 6.395, 9.428], [3.447, 2.739, 7.518]], "N": [[5.274, 3.402, 4.145], [4.427, 8.802, 2.286], [2.69, 9.657, 4.647], [9.692, 2.146, 7.487], [0.333, 0.218, 3.545], [5.403, 0.555, 3.825], [10.567, 9.294, 5.509], [7.188, 1.267, 1.996], [6.769, 5.356, 5.771], [8.078, 9.745, 3.821], [9.922, 4.894, 8.731], [0.563, 10.242, 8.062], [9.586, 4.616, 5.358], [1.507, 1.233, 6.035]], "O": [[2.889, 7.027, 0.913], [0.12, 0.561, 0.161], [5.293, 8.617, 5.325], [8.039, 0.889, 9.973], [1.49, 1.919, 8.782], [10.412, 7.695, 7.759], [4.099, 4.947, 6.061], [9.616, 6.878, 10.548], [5.15, 1.566, 6.331], [5.555, 0.429, 0.014], [10.223, 8.217, 2.982], [2.464, 6.957, 7.003], [7.356, 1.733, 4.734], [3.524, 0.158, 8.792], [1.05, 4.789, 0.501], [3.425, 5.036, 8.589], [8.695, 7.128, 5.319], [1.315, 4.138, 6.721], [9.718, 3.441, 2.215], [1.367, 5.535, 3.586], [8.122, 4.676, 0.156], [5.106, 3.755, 1.065], [4.372, 8.667, 10.091], [5.546, 6.74, 0.942], [7.552, 6.461, 8.903], [5.047, 6.006, 3.738], [2.689, 0.345, 0.749], [7.484, 9.346, 0.842], [1.221, 8.861, 10.274], [5.82, 9.814, 8.2], [4.904, 6.993, 7.692], [8.04, 5.678, 3.301], [2.489, 2.893, 2.714], [5.679, 2.981, 8.567], [8.606, 9.576, 7.56]], "Si": [[10.163, 9.19, 7.161], [7.185, 0.532, 3.537], [1.214, 10.496, 5.008], [4.329, 7.812, 0.898], [3.736, 5.972, 7.284], [0.566, 1.276, 7.489], [9.758, 9.533, 3.917], [8.237, 5.572, 5.001], [4.86, 10.085, 9.476], [5.382, 4.933, 4.932], [8.792, 5.743, 9.65], [5.657, 1.935, 4.851], [7.132, 0.328, 0.612]], "Ti": [[10.162, 3.957, 7.092], [4.422, 9.507, 4.0], [1.62, 0.073, 9.816]]}}, "run_times": ["a learned potential's quench at 7 K/ps in LAMMPS, 4 melts to a run, 4 runs (398 to 401 atoms): 3,267 to 4,232 s each on 4 vCPUs (AMD EPYC).", "a learned potential's quench of 6 small cells in LAMMPS (81 atoms): 221 s on 4 vCPUs (AMD EPYC).", "r²SCAN relaxation, 6 runs (79 to 81 atoms): 62 to 182 s each on 16 vCPUs (Intel Xeon).", "r²SCAN single point, 6 runs (79 to 81 atoms): 11 to 21 s each on 16 vCPUs (Intel Xeon).", "HSE06 single point, 6 runs (79 to 81 atoms): 24 to 40 s each on 16 vCPUs (AMD EPYC, Intel Xeon)."]}